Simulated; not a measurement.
{"series": "Grain boundaries in TiSi2 (C54): twins by 180° about the boundary's normal", "what_changes": "the plane", "about": "These values are gathered from the members' own records, and the series may have further members that aren't given here. A pair of members is compared in the methods that have both. The methods disagree on it if two put it in opposite orders, each by more than any stated margin, and it's otherwise too close to tell if one is within that margin. Signs are counted likewise. A percentage is null where the mean size is within the margin. Agreement between methods doesn't show that they're right.", "quantities": [{"quantity": "the boundary's energy, in J/m²", "methods_and_checks": [{"for": ["(111) twin boundary"], "about": "DFT at 0 K in the DFT code, on the lowest form that a search with potentials found, but for any that was set aside. r²SCAN relaxed it, and PBEsol and RPBE are single points, scaled to their own bulk volumes. The boundary has the crystal's own composition. The parted faces keep the boundary's repeat, or a small multiple of it, with no larger reconstruction, and may keep part of the boundary. A larger repeat or a further search may find a weaker cut. Our energies of conducting compounds' boundaries have no lab check, as we found no usable measurement."}, {"for": ["(011) twin boundary", "(113) twin boundary", "(131) twin boundary", "(101) twin boundary", "(110) twin boundary", "(012) twin boundary", "(021) twin boundary", "(133) twin boundary", "(102) twin boundary", "(120) twin boundary", "(311) twin boundary", "(112) twin boundary", "(121) twin boundary", "(313) twin boundary", "(331) twin boundary", "(031) twin boundary", "(122) twin boundary", "(103) twin boundary", "(130) twin boundary", "(023) twin boundary", "(032) twin boundary", "(201) twin boundary", "(210) twin boundary", "(211) twin boundary", "(123) twin boundary", "(132) twin boundary"], "about": "DFT at 0 K in the DFT code, on the lowest form that a search with potentials found, but for any that was set aside. r²SCAN relaxed it, and PBEsol and RPBE are single points, scaled to their own bulk volumes. The boundary has the crystal's own composition. The parted faces keep the boundary's repeat, with no larger reconstruction, and may keep part of the boundary. A larger repeat or a further search may find a weaker cut. Our energies of conducting compounds' boundaries have no lab check, as we found no usable measurement."}], "members": [{"member": "(111) twin boundary", "r²SCAN": 0.913, "PBEsol": 0.912, "RPBE": 0.811}, {"member": "(011) twin boundary", "r²SCAN": 0.273, "PBEsol": 0.376, "RPBE": 0.303}, {"member": "(113) twin boundary", "r²SCAN": 1.369, "PBEsol": 1.416, "RPBE": 1.25}, {"member": "(131) twin boundary", "r²SCAN": 0.543, "PBEsol": 0.56, "RPBE": 0.501}, {"member": "(101) twin boundary", "r²SCAN": 0.306, "PBEsol": 0.294, "RPBE": 0.289}, {"member": "(110) twin boundary", "note": "Few or none of the search's random starts led straight to this form, so a lower one may well exist.", "r²SCAN": 0.934, "PBEsol": 1.074, "RPBE": 0.901}, {"member": "(012) twin boundary", "r²SCAN": 1.389, "PBEsol": 1.509, "RPBE": 1.324}, {"member": "(021) twin boundary", "r²SCAN": 1.29, "PBEsol": 1.407, "RPBE": 1.221}, {"member": "(133) twin boundary", "r²SCAN": 0.612, "PBEsol": 0.6, "RPBE": 0.552}, {"member": "(102) twin boundary", "note": "With all its atoms free, the cleaved cell's thin grains or its second boundary changed, and r²SCAN's work of separation was 3.01 J/m². So the half of it around that boundary was held, which can leave the work a few per cent high.", "r²SCAN": 1.057, "PBEsol": 1.092, "RPBE": 0.972}, {"member": "(120) twin boundary", "note": "Few or none of the search's random starts led straight to this form, so a lower one may well exist.", "r²SCAN": 1.211, "PBEsol": 1.31, "RPBE": 1.135}, {"member": "(311) twin boundary", "r²SCAN": 1.215, "PBEsol": 1.311, "RPBE": 1.145}, {"member": "(112) twin boundary", "r²SCAN": 1.126, "PBEsol": 1.196, "RPBE": 1.039}, {"member": "(121) twin boundary", "r²SCAN": 1.201, "PBEsol": 1.298, "RPBE": 1.129}, {"member": "(313) twin boundary", "r²SCAN": 1.348, "PBEsol": 1.441, "RPBE": 1.258}, {"member": "(331) twin boundary", "r²SCAN": 0.984, "PBEsol": 0.97, "RPBE": 0.897}, {"member": "(031) twin boundary", "r²SCAN": 0.749, "PBEsol": 0.74, "RPBE": 0.669}, {"member": "(122) twin boundary", "r²SCAN": 1.357, "PBEsol": 1.411, "RPBE": 1.244}, {"member": "(103) twin boundary", "r²SCAN": 0.776, "PBEsol": 0.758, "RPBE": 0.697}, {"member": "(130) twin boundary", "r²SCAN": 0.715, "PBEsol": 0.736, "RPBE": 0.668}, {"member": "(023) twin boundary", "r²SCAN": 1.582, "PBEsol": 1.674, "RPBE": 1.457}, {"member": "(032) twin boundary", "r²SCAN": 1.231, "PBEsol": 1.218, "RPBE": 1.105}, {"member": "(201) twin boundary", "r²SCAN": 1.374, "PBEsol": 1.417, "RPBE": 1.252}, {"member": "(210) twin boundary", "r²SCAN": 1.674, "PBEsol": 1.771, "RPBE": 1.551}, {"member": "(211) twin boundary", "r²SCAN": 1.61, "PBEsol": 1.681, "RPBE": 1.505}, {"member": "(123) twin boundary", "note": "Few or none of the search's random starts led straight to this form, so a lower one may well exist.", "r²SCAN": 1.538, "PBEsol": 1.654, "RPBE": 1.424}, {"member": "(132) twin boundary", "r²SCAN": 1.065, "PBEsol": 1.07, "RPBE": 0.948}], "agreement": {"margin": 0.02, "all methods": {"on_each_member's_sign": {"agree": 27, "disagree": 0}, "on_each_pair's_order": {"agree": 325, "disagree": 5, "too_close_to_tell": 21}}, "PBEsol against r²SCAN": {"on_each_member's_sign": {"agree": 27, "disagree": 0}, "on_each_pair's_order": {"agree": 325, "disagree": 5, "too_close_to_tell": 21}, "mean_difference": 0.0539, "mean_absolute_difference_as_percent_of_the_mean_size": 5.5, "mean_absolute_difference_in_changes_between_members_as_percent_of_their_mean_size": 13.6}, "RPBE against r²SCAN": {"on_each_member's_sign": {"agree": 27, "disagree": 0}, "on_each_pair's_order": {"agree": 333, "disagree": 1, "too_close_to_tell": 17}, "mean_difference": -0.0813, "mean_absolute_difference_as_percent_of_the_mean_size": 7.7, "mean_absolute_difference_in_changes_between_members_as_percent_of_their_mean_size": 9.4}}}, {"quantity": "the work of separation, in J/m²", "methods_and_checks": [{"for": ["(111) twin boundary"], "about": "DFT at 0 K in the DFT code, on the lowest form that a search with potentials found, but for any that was set aside. r²SCAN relaxed it, and PBEsol and RPBE are single points, scaled to their own bulk volumes. The boundary has the crystal's own composition. The parted faces keep the boundary's repeat, or a small multiple of it, with no larger reconstruction, and may keep part of the boundary. A larger repeat or a further search may find a weaker cut. Our energies of conducting compounds' boundaries have no lab check, as we found no usable measurement."}, {"for": ["(011) twin boundary", "(113) twin boundary", "(131) twin boundary", "(101) twin boundary", "(110) twin boundary", "(012) twin boundary", "(021) twin boundary", "(133) twin boundary", "(102) twin boundary", "(120) twin boundary", "(311) twin boundary", "(112) twin boundary", "(121) twin boundary", "(313) twin boundary", "(331) twin boundary", "(031) twin boundary", "(122) twin boundary", "(103) twin boundary", "(130) twin boundary", "(023) twin boundary", "(032) twin boundary", "(201) twin boundary", "(210) twin boundary", "(211) twin boundary", "(123) twin boundary", "(132) twin boundary"], "about": "DFT at 0 K in the DFT code, on the lowest form that a search with potentials found, but for any that was set aside. r²SCAN relaxed it, and PBEsol and RPBE are single points, scaled to their own bulk volumes. The boundary has the crystal's own composition. The parted faces keep the boundary's repeat, with no larger reconstruction, and may keep part of the boundary. A larger repeat or a further search may find a weaker cut. Our energies of conducting compounds' boundaries have no lab check, as we found no usable measurement."}], "members": [{"member": "(111) twin boundary", "r²SCAN": 2.33, "PBEsol": 2.87, "RPBE": 2.04}, {"member": "(011) twin boundary", "r²SCAN": 3.71, "PBEsol": 4.16, "RPBE": 3.2}, {"member": "(113) twin boundary", "r²SCAN": 2.7, "PBEsol": 3.26, "RPBE": 2.32}, {"member": "(131) twin boundary", "r²SCAN": 3.09, "PBEsol": 3.44, "RPBE": 2.66}, {"member": "(101) twin boundary", "r²SCAN": 3.55, "PBEsol": 3.89, "RPBE": 3.05}, {"member": "(110) twin boundary", "note": "Few or none of the search's random starts led straight to this form, so a lower one may well exist.", "r²SCAN": 3.19, "PBEsol": 3.57, "RPBE": 2.73}, {"member": "(012) twin boundary", "r²SCAN": 2.82, "PBEsol": 3.2, "RPBE": 2.37}, {"member": "(021) twin boundary", "r²SCAN": 2.71, "PBEsol": 3.08, "RPBE": 2.27}, {"member": "(133) twin boundary", "r²SCAN": 3.48, "PBEsol": 3.94, "RPBE": 3.04}, {"member": "(102) twin boundary", "note": "With all its atoms free, the cleaved cell's thin grains or its second boundary changed, and r²SCAN's work of separation was 3.01 J/m². So the half of it around that boundary was held, which can leave the work a few per cent high.", "r²SCAN": 3.02, "PBEsol": 3.44, "RPBE": 2.59}, {"member": "(120) twin boundary", "note": "Few or none of the search's random starts led straight to this form, so a lower one may well exist.", "r²SCAN": 2.85, "PBEsol": 3.2, "RPBE": 2.42}, {"member": "(311) twin boundary", "r²SCAN": 2.75, "PBEsol": 3.11, "RPBE": 2.32}, {"member": "(112) twin boundary", "r²SCAN": 2.8, "PBEsol": 3.27, "RPBE": 2.41}, {"member": "(121) twin boundary", "r²SCAN": 2.51, "PBEsol": 2.89, "RPBE": 2.1}, {"member": "(313) twin boundary", "r²SCAN": 2.45, "PBEsol": 2.87, "RPBE": 2.07}, {"member": "(331) twin boundary", "r²SCAN": 2.98, "PBEsol": 3.54, "RPBE": 2.59}, {"member": "(031) twin boundary", "r²SCAN": 3.29, "PBEsol": 3.71, "RPBE": 2.84}, {"member": "(122) twin boundary", "r²SCAN": 2.55, "PBEsol": 2.98, "RPBE": 2.17}, {"member": "(103) twin boundary", "r²SCAN": 3.26, "PBEsol": 3.84, "RPBE": 2.85}, {"member": "(130) twin boundary", "r²SCAN": 3.02, "PBEsol": 3.38, "RPBE": 2.57}, {"member": "(023) twin boundary", "r²SCAN": 2.62, "PBEsol": 3.04, "RPBE": 2.23}, {"member": "(032) twin boundary", "r²SCAN": 2.68, "PBEsol": 3.27, "RPBE": 2.35}, {"member": "(201) twin boundary", "r²SCAN": 2.63, "PBEsol": 3.07, "RPBE": 2.26}, {"member": "(210) twin boundary", "r²SCAN": 2.5, "PBEsol": 2.96, "RPBE": 2.11}, {"member": "(211) twin boundary", "r²SCAN": 2.35, "PBEsol": 2.75, "RPBE": 1.98}, {"member": "(123) twin boundary", "note": "Few or none of the search's random starts led straight to this form, so a lower one may well exist.", "r²SCAN": 2.59, "PBEsol": 2.97, "RPBE": 2.19}, {"member": "(132) twin boundary", "r²SCAN": 2.93, "PBEsol": 3.37, "RPBE": 2.54}], "agreement": {"margin": 0.04, "all methods": {"on_each_member's_sign": {"agree": 27, "disagree": 0}, "on_each_pair's_order": {"agree": 311, "disagree": 9, "too_close_to_tell": 31}}, "PBEsol against r²SCAN": {"on_each_member's_sign": {"agree": 27, "disagree": 0}, "on_each_pair's_order": {"agree": 312, "disagree": 9, "too_close_to_tell": 30}, "mean_difference": 0.434, "mean_absolute_difference_as_percent_of_the_mean_size": 15.1, "mean_absolute_difference_in_changes_between_members_as_percent_of_their_mean_size": 19.7}, "RPBE against r²SCAN": {"on_each_member's_sign": {"agree": 27, "disagree": 0}, "on_each_pair's_order": {"agree": 323, "disagree": 0, "too_close_to_tell": 28}, "mean_difference": -0.411, "mean_absolute_difference_as_percent_of_the_mean_size": 14.3, "mean_absolute_difference_in_changes_between_members_as_percent_of_their_mean_size": 12.5}}}, {"quantity": "the excess volume, in Å³/Å²", "methods_and_checks": [{"for": ["(111) twin boundary"], "about": "DFT at 0 K in the DFT code, on the lowest form that a search with potentials found, but for any that was set aside. r²SCAN relaxed it, and PBEsol and RPBE are single points, scaled to their own bulk volumes. The boundary has the crystal's own composition. The parted faces keep the boundary's repeat, or a small multiple of it, with no larger reconstruction, and may keep part of the boundary. A larger repeat or a further search may find a weaker cut. Our energies of conducting compounds' boundaries have no lab check, as we found no usable measurement."}, {"for": ["(011) twin boundary", "(113) twin boundary", "(131) twin boundary", "(101) twin boundary", "(110) twin boundary", "(012) twin boundary", "(021) twin boundary", "(133) twin boundary", "(102) twin boundary", "(120) twin boundary", "(311) twin boundary", "(112) twin boundary", "(121) twin boundary", "(313) twin boundary", "(331) twin boundary", "(031) twin boundary", "(122) twin boundary", "(103) twin boundary", "(130) twin boundary", "(023) twin boundary", "(032) twin boundary", "(201) twin boundary", "(210) twin boundary", "(211) twin boundary", "(123) twin boundary", "(132) twin boundary"], "about": "DFT at 0 K in the DFT code, on the lowest form that a search with potentials found, but for any that was set aside. r²SCAN relaxed it, and PBEsol and RPBE are single points, scaled to their own bulk volumes. The boundary has the crystal's own composition. The parted faces keep the boundary's repeat, with no larger reconstruction, and may keep part of the boundary. A larger repeat or a further search may find a weaker cut. Our energies of conducting compounds' boundaries have no lab check, as we found no usable measurement."}], "members": [{"member": "(111) twin boundary", "r²SCAN": 0.11}, {"member": "(011) twin boundary", "r²SCAN": 0.12}, {"member": "(113) twin boundary", "r²SCAN": 0.22}, {"member": "(131) twin boundary", "r²SCAN": -0.03}, {"member": "(101) twin boundary", "r²SCAN": -0.12}, {"member": "(110) twin boundary", "note": "Few or none of the search's random starts led straight to this form, so a lower one may well exist.", "r²SCAN": 0.28}, {"member": "(012) twin boundary", "r²SCAN": 0.17}, {"member": "(021) twin boundary", "r²SCAN": 0.16}, {"member": "(133) twin boundary", "r²SCAN": 0.06}, {"member": "(102) twin boundary", "note": "With all its atoms free, the cleaved cell's thin grains or its second boundary changed, and r²SCAN's work of separation was 3.01 J/m². So the half of it around that boundary was held, which can leave the work a few per cent high.", "r²SCAN": 0.13}, {"member": "(120) twin boundary", "note": "Few or none of the search's random starts led straight to this form, so a lower one may well exist.", "r²SCAN": 0.19}, {"member": "(311) twin boundary", "r²SCAN": 0.2}, {"member": "(112) twin boundary", "r²SCAN": 0.14}, {"member": "(121) twin boundary", "r²SCAN": 0.22}, {"member": "(313) twin boundary", "r²SCAN": 0.15}, {"member": "(331) twin boundary", "r²SCAN": 0.01}, {"member": "(031) twin boundary", "r²SCAN": 0.03}, {"member": "(122) twin boundary", "r²SCAN": 0.14}, {"member": "(103) twin boundary", "r²SCAN": 0.08}, {"member": "(130) twin boundary", "r²SCAN": -0.06}, {"member": "(023) twin boundary", "r²SCAN": 0.25}, {"member": "(032) twin boundary", "r²SCAN": 0.11}, {"member": "(201) twin boundary", "r²SCAN": 0.17}, {"member": "(210) twin boundary", "r²SCAN": 0.33}, {"member": "(211) twin boundary", "r²SCAN": 0.12}, {"member": "(123) twin boundary", "note": "Few or none of the search's random starts led straight to this form, so a lower one may well exist.", "r²SCAN": 0.35}, {"member": "(132) twin boundary", "r²SCAN": 0.17}]}]}